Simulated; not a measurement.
{"material": "P-43m Cu₃TaTe₄(100) on P4/nmm LaSF(001)", "family": "junctions of semiconductors and insulators", "design": {"substrate": "LaSF", "film": "Cu3TaTe4", "fit": 1}, "method": "One abrupt interface between two stoichiometric slabs in vacuum, at 0 K, with the film strained to the substrate. Indices are on the axes of each space group's standard setting. Each crystal was relaxed beforehand in r²SCAN+rVV10 in VASP. The learned potential PET-MAD ranked its faces and endings, and with D3 chose the arrangement, and but for magnetic metals and some other magnets set the film's thinning and inner displacements and each slab's far face, which DFT holds as they are. r²SCAN+rVV10 in our DFT code (PAW, 480 eV, dipole correction) relaxed up to 6 Å on each side of the interface, and the same atoms of each slab alone, for up to three pairs of endings. The values are those of the pair with the highest work of separation less the cost of its two cuts, which is the potential's less what the bare slabs gain in DFT. That pair's bare film is then compared, by its shape, with a table, made once beforehand, of the substrates that this library's calculations relaxed for the same cut of its face. Here the most like of them lies clearly above the lowest in a cell that tiles this one, of those with no more paired anions. So the film is also started from that lowest slab, strained to fit, and relaxed and run in the same way as the search's. It ends 0.20 J/m² lower, so the work of separation, the film's bare levels and the dipole are that film's. The field that carries the film's band edges to the interface in the joined cell is still fitted with the search's own film. Band edges are those of the unstrained bulk crystals in HSE06, plus any spin–orbit shift, lined up by the atoms' potentials in each slab's middle, and followed to the interface along any field there. The spin–orbit shifts of LaSF and Cu₃TaTe₄ are from r²SCAN in VASP.", "check_against_measurements": {"summary": "The valence offsets were compared with published measurements on 103 pairs, whatever face was measured, and the conduction offsets on 40, many of them derived from measured gaps. They were 0.91 and 0.93 eV off (root mean square). Half of the valence offsets were within 0.38 eV, but 19 missed by over 1 eV, and the worst by 3.9 eV. Sorted afterwards, those with a face that is said to be made neutral by a partly filled plane, or with a warning of a field, did no better than predicting no change, and those with a gap of over 6 eV were about 1.2 eV off. The work and the dipole are unchecked. About a fifth of the library was added after this comparison: most of its magnets, ordered alloys and semimetals, every crystal of over 24 atoms, and those with Pr, Nd or a noble gas.", "properties": {"valence offset": {"bar": "missed, with a mean error in a change of 0.92 eV, against a bar of 0.35 and 1.76 for predicting no change", "least_change_taken_as_resolved": "0.95 eV"}, "conduction offset": {"bar": "missed, with a mean error in a change of 0.70 eV, against a bar of 0.35 and 1.42 for predicting no change", "least_change_taken_as_resolved": "0.95 eV"}}}, "warnings": ["Nothing tests how far the two crystals would react in time, or whether this interface could be grown. Other faces, endings or oxygen contents can give very different values."], "caution": "Some of these results are doubtful; see the notes after them.", "substrate": {"formula": "LaSF", "space_group": "P4/nmm", "lattice_lengths_A": [4.039, 4.039, 6.932], "face": "(001)", "cells_in_the_ending": 1, "outer_planes_before_relaxing": "S, La at 0.8 Å, F₂ at 2.4 Å", "on_the_relaxed_bare_face": "each element's outermost atom lies at a depth of 0.0 Å for S, 0.9 Å for La and 2.5 Å for F", "hse06_gap_eV": 2.35, "r2scan_rvv10_gap_without_spin_orbit_coupling_eV": 1.82, "spin_orbit_coupling_included": true, "bare_ionisation_energy_eV": 7.01, "bare_electron_affinity_eV": 4.66}, "film": {"formula": "Cu3TaTe4", "space_group": "P-43m", "lattice_lengths_A": [5.907, 5.907, 5.907], "face": "(100)", "cells_in_the_ending": 2, "outer_planes_before_relaxing": "Cu, Te₄ at 1.4 Å, Cu₄Ta₂ at 3.0 Å", "on_the_relaxed_bare_face": "each element's outermost atom lies at a depth of 0.0 Å for Te, 1.5 Å for Cu and 1.8 Å for Ta", "note": "The lattice lengths are the unstrained crystal's, and the bare levels the strained film's.", "hse06_gap_eV": 1.63, "r2scan_rvv10_gap_without_spin_orbit_coupling_eV": 1.26, "spin_orbit_coupling_included": true, "bare_ionisation_energy_eV": 5.38, "bare_electron_affinity_eV": 3.75}, "fit": "2 cells of Cu₃TaTe₄(100) on 4 of LaSF(001), with [010] along [110], in 65.2 Å² and 136 atoms; the film is strained by −3.3% and −3.3% in the plane and +2.3% along its normal", "values": {"valence_offset_eV": 1.67, "conduction_offset_eV": 0.95, "work_of_separation_J_per_m2": 0.66, "shortest_distance_across_A": 2.38, "interface_dipole_eV": 0.04, "alignment": "staggered (type II), with the lower conduction edge in LaSF and the higher valence edge in Cu₃TaTe₄"}, "standard_errors": {}, "definitions": {"valence_offset_eV": "The film's valence edge less the substrate's.", "conduction_offset_eV": "The film's conduction edge less the substrate's.", "work_of_separation_J_per_m2": "The energy to part the interface into two relaxed slabs, with the film still strained.", "shortest_distance_across_A": "The shortest distance between an atom of the substrate and one of the film.", "interface_dipole_eV": "How far joining raises the film's levels against the substrate's, from where a common vacuum level puts them."}, "search": ["the learned potential PET-MAD, with D3's dispersion, relaxed 32 placings, and has a work of separation of 0.90 J/m² for this one, against its own bare slabs", "LaSF ends, before relaxing and in one cell of its face, in S, La at 0.8 Å, F₂ at 2.4 Å", "Cu₃TaTe₄(100) is made neutral by a partly filled outer plane, and ends, before relaxing and in 2 cells of its face, in Cu, Te₄ at 1.4 Å, Cu₄Ta₂ at 3.0 Å"], "other_endings": [], "bonding": "shortest distance across 2.38 Å (Cu–S, the film's atom first); contacts within 1.17 times their covalent radii and 0.7 Å of both atoms' shortest: Cu–S 3.1 per nm² at 2.38 Å, Te–La 6.1 per nm² at 3.51–3.72 Å", "structure": {"cell_A": [[4.039, 4.039, 0.0], [-8.077, 8.077, 0.0], [0.0, 0.0, 57.6]], "symbols": "S La F F La S S La F F La S S La F F La S S La F F La S S La F F La S S La F F La S S La F F La S S La F F La S S La F F La S S La F F La S S La F F La S S La F F La S Cu Te Te Te Te Cu Cu Ta Cu Cu Ta Te Te Te Te Cu Cu Te Te Te Te Cu Cu Ta Cu Cu Ta Te Te Te Te Cu Cu Te Te Te Te Cu Cu Ta Cu Cu Ta Te Te Te Te Cu Cu Te Te Te Te Cu Cu Ta Cu Cu Ta Te Te Te Te Cu", "substrate_atoms": 72, "positions_from_the_learned_potential_A": [[-2.02, 4.04, 6.83], [-4.03, 6.05, 7.72], [-4.03, 4.03, 9.34], [-2.02, 6.05, 9.34], [-2.02, 4.04, 10.95], [-4.04, 6.06, 11.77], [-2.02, 4.04, 13.87], [-4.04, 6.06, 14.7], [-4.04, 4.04, 16.29], [-2.02, 6.06, 16.29], [-2.02, 4.04, 17.88], [-4.04, 6.06, 18.7], [-2.02, 4.04, 20.81], [-4.03, 6.05, 21.63], [-4.04, 4.04, 23.25], [-2.01, 6.06, 23.24], [-2.05, 4.05, 24.89], [-4.03, 6.08, 25.7], [-2.02, 8.08, 6.83], [-4.03, 10.09, 7.72], [-4.03, 8.07, 9.34], [-2.02, 10.09, 9.34], [-2.02, 8.08, 10.95], [-4.04, 10.1, 11.77], [-2.02, 8.08, 13.87], [-4.04, 10.1, 14.7], [-4.04, 8.08, 16.29], [-2.02, 10.1, 16.29], [-2.02, 8.08, 17.88], [-4.04, 10.1, 18.7], [-2.02, 8.08, 20.81], [-4.03, 10.1, 21.61], [-4.0, 8.12, 23.26], [-2.02, 10.09, 23.24], [-1.98, 8.06, 24.89], [-4.03, 10.22, 25.75], [-6.06, 8.08, 6.83], [0.0, 2.01, 7.72], [-8.07, 8.07, 9.34], [-6.06, 10.09, 9.34], [-6.06, 8.08, 10.95], [0.0, 2.02, 11.77], [-6.06, 8.08, 13.87], [0.0, 2.02, 14.7], [0.0, 0.0, 16.29], [2.02, 2.02, 16.29], [-6.06, 8.08, 17.88], [0.0, 2.02, 18.7], [-6.06, 8.08, 20.81], [-0.01, 2.02, 21.61], [-8.07, 8.07, 23.22], [-6.05, 10.09, 23.24], [-6.01, 8.06, 24.77], [-0.0, 1.9, 25.75], [2.02, 4.04, 6.83], [0.0, 6.05, 7.72], [0.01, 4.03, 9.34], [2.02, 6.05, 9.34], [2.02, 4.04, 10.95], [0.0, 6.06, 11.77], [2.02, 4.04, 13.87], [0.0, 6.06, 14.7], [0.0, 4.04, 16.29], [2.02, 6.06, 16.29], [2.02, 4.04, 17.88], [0.0, 6.06, 18.7], [2.02, 4.04, 20.81], [-0.01, 6.06, 21.63], [-0.03, 3.99, 23.26], [-2.02, 2.02, 23.24], [1.99, 4.05, 24.77], [-0.0, 6.03, 25.7], [-0.01, 8.07, 50.77], [-4.05, 6.24, 49.7], [0.02, 5.87, 49.7], [0.02, 2.05, 49.77], [-4.05, 10.06, 49.77], [-2.06, 10.07, 48.15], [-2.01, 6.05, 48.13], [-4.03, 4.03, 48.1], [-1.96, 2.04, 48.14], [-6.05, 10.09, 48.16], [-8.07, 8.07, 48.14], [-1.9, 4.04, 46.54], [-2.13, 8.07, 46.55], [-5.93, 8.07, 46.56], [1.9, 4.04, 46.56], [-4.03, 4.04, 45.12], [-8.07, 8.08, 45.12], [-4.04, 6.16, 43.68], [0.0, 5.95, 43.68], [0.0, 2.12, 43.68], [-4.03, 9.99, 43.68], [-6.05, 6.06, 42.1], [-2.01, 6.06, 42.1], [-4.03, 4.03, 42.1], [-2.02, 2.02, 42.1], [-6.05, 10.09, 42.1], [-8.07, 8.07, 42.1], [-1.9, 4.03, 40.52], [-2.12, 8.08, 40.52], [-5.94, 8.07, 40.52], [1.91, 4.04, 40.52], [-4.03, 4.04, 39.08], [-8.07, 8.08, 39.08], [-4.04, 6.16, 37.63], [0.0, 5.95, 37.64], [0.0, 2.12, 37.63], [-4.03, 9.99, 37.64], [-6.05, 6.06, 36.06], [-2.01, 6.06, 36.06], [-4.03, 4.03, 36.05], [-2.02, 2.02, 36.06], [-6.05, 10.09, 36.06], [-8.07, 8.07, 36.05], [-1.9, 4.03, 34.48], [-2.12, 8.08, 34.48], [-5.94, 8.07, 34.48], [1.91, 4.04, 34.48], [-4.03, 4.04, 33.04], [-8.07, 8.08, 33.04], [-4.02, 6.18, 31.61], [-0.01, 5.94, 31.6], [-0.01, 2.14, 31.62], [-4.03, 9.98, 31.62], [-2.02, 10.07, 30.03], [-2.02, 6.06, 29.98], [-4.03, 4.04, 30.04], [-2.01, 2.05, 30.02], [-6.06, 10.1, 30.06], [-8.07, 8.08, 30.06], [-1.97, 4.04, 28.41], [-2.06, 8.08, 28.41], [-5.9, 8.08, 28.49], [1.87, 4.04, 28.5], [-8.07, 8.08, 27.17]], "relaxed_positions_A": [[-2.02, 4.04, 6.83], [-4.03, 6.05, 7.72], [-4.03, 4.03, 9.34], [-2.02, 6.05, 9.34], [-2.02, 4.04, 10.95], [-4.04, 6.06, 11.77], [-2.02, 4.04, 13.87], [-4.04, 6.06, 14.7], [-4.04, 4.04, 16.29], [-2.02, 6.06, 16.29], [-2.02, 4.04, 17.88], [-4.04, 6.06, 18.7], [-2.02, 4.04, 20.81], [-4.03, 6.06, 21.65], [-4.04, 4.04, 23.23], [-2.02, 6.06, 23.22], [-2.05, 4.04, 24.87], [-4.04, 6.08, 25.67], [-2.02, 8.08, 6.83], [-4.03, 10.09, 7.72], [-4.03, 8.07, 9.34], [-2.02, 10.09, 9.34], [-2.02, 8.08, 10.95], [-4.04, 10.1, 11.77], [-2.02, 8.08, 13.87], [-4.04, 10.1, 14.7], [-4.04, 8.08, 16.29], [-2.02, 10.1, 16.29], [-2.02, 8.08, 17.88], [-4.04, 10.1, 18.7], [-2.02, 8.08, 20.81], [-4.03, 10.1, 21.62], [-4.01, 8.13, 23.24], [-2.02, 10.09, 23.22], [-1.99, 8.07, 24.87], [-4.04, 10.21, 25.72], [-6.06, 8.08, 6.83], [0.0, 2.01, 7.72], [-8.07, 8.07, 9.34], [-6.06, 10.09, 9.34], [-6.06, 8.08, 10.95], [0.0, 2.02, 11.77], [-6.06, 8.08, 13.87], [0.0, 2.02, 14.7], [0.0, 0.0, 16.29], [2.02, 2.02, 16.29], [-6.06, 8.08, 17.88], [0.0, 2.02, 18.7], [-6.06, 8.08, 20.81], [-0.01, 2.02, 21.62], [-8.08, 8.08, 23.19], [-6.06, 10.1, 23.21], [-6.02, 8.07, 24.75], [-0.0, 1.91, 25.72], [2.02, 4.04, 6.83], [0.0, 6.05, 7.72], [0.01, 4.03, 9.34], [2.02, 6.05, 9.34], [2.02, 4.04, 10.95], [0.0, 6.06, 11.77], [2.02, 4.04, 13.87], [0.0, 6.06, 14.7], [0.0, 4.04, 16.29], [2.02, 6.06, 16.29], [2.02, 4.04, 17.88], [0.0, 6.06, 18.7], [2.02, 4.04, 20.81], [-0.01, 6.06, 21.65], [-0.03, 3.99, 23.24], [-2.02, 2.02, 23.22], [1.99, 4.04, 24.75], [-0.0, 6.03, 25.67], [-0.01, 8.08, 50.75], [-4.05, 6.24, 49.68], [0.02, 5.87, 49.68], [0.01, 2.05, 49.75], [-4.05, 10.06, 49.75], [-2.07, 10.07, 48.13], [-2.01, 6.06, 48.11], [-4.03, 4.04, 48.08], [-1.96, 2.04, 48.13], [-6.06, 10.09, 48.14], [-8.07, 8.07, 48.13], [-1.9, 4.04, 46.53], [-2.13, 8.07, 46.53], [-5.93, 8.07, 46.54], [1.9, 4.04, 46.54], [-4.04, 4.04, 45.11], [-8.08, 8.08, 45.11], [-4.04, 6.16, 43.66], [0.0, 5.95, 43.66], [-0.0, 2.12, 43.66], [-4.04, 9.99, 43.66], [-6.06, 6.06, 42.09], [-2.02, 6.06, 42.08], [-4.03, 4.04, 42.08], [-2.02, 2.02, 42.09], [-6.05, 10.1, 42.08], [-8.07, 8.07, 42.08], [-1.9, 4.04, 40.5], [-2.13, 8.08, 40.51], [-5.94, 8.07, 40.5], [1.91, 4.04, 40.51], [-4.04, 4.04, 39.06], [-8.08, 8.08, 39.06], [-4.04, 6.16, 37.62], [0.0, 5.95, 37.62], [-0.0, 2.12, 37.62], [-4.04, 9.99, 37.62], [-6.06, 6.06, 36.04], [-2.02, 6.06, 36.04], [-4.03, 4.04, 36.04], [-2.02, 2.02, 36.04], [-6.05, 10.1, 36.04], [-8.07, 8.07, 36.04], [-1.9, 4.04, 34.46], [-2.13, 8.08, 34.46], [-5.94, 8.07, 34.46], [1.91, 4.04, 34.46], [-4.04, 4.04, 33.02], [-8.08, 8.08, 33.02], [-4.03, 6.18, 31.57], [-0.0, 5.94, 31.57], [-0.0, 2.14, 31.59], [-4.03, 9.98, 31.59], [-2.02, 10.07, 29.99], [-2.02, 6.06, 29.96], [-4.04, 4.04, 30.0], [-2.01, 2.05, 29.99], [-6.06, 10.1, 30.02], [-8.07, 8.08, 30.03], [-1.97, 4.04, 28.38], [-2.06, 8.08, 28.38], [-5.91, 8.07, 28.47], [1.87, 4.04, 28.47], [-8.08, 8.08, 27.14]], "largest_force_eV_per_A": 0.007}, "notes_on_the_results": {"warnings": ["Cu₃TaTe₄'s bare levels, and so the dipole, are those of its partly filled plane, and may be far from a real surface's. So may the line-up, where the crystals hardly bond.", "Alone, the slab of Cu₃TaTe₄ has rearranged, moving an atom of Cu by 4.1 Å. Its bare levels are that slab's, and the work is measured against it.", "The joined cell is the search's own, and wasn't started again from the lower bare film, so it may not be the lowest. A lower one would have a higher work, and could have another line-up and dipole.", "The comparison with measurements had each search's own bare slabs and joined cell, so it doesn't test a work that is found this way."]}, "run_times": ["structure search with the learned potential PET-MAD and D3 (136 atoms): 190 s on 16 vCPUs (AMD EPYC).", "r²SCAN+rVV10 potentials and edges of a bulk crystal in our DFT code, 2 runs (6 to 8 atoms): 8 to 9 s each on 16 vCPUs (AMD EPYC, Intel Xeon).", "HSE06 band edges of a bulk crystal in our DFT code, 2 runs (6 to 8 atoms): 18 to 19 s each on 16 vCPUs (AMD EPYC, Intel Xeon).", "r²SCAN+rVV10 relaxation of a slab in our DFT code, 3 runs (64 to 136 atoms): 77 to 1,342 s each on 16 vCPUs (Intel Xeon).", "r²SCAN+rVV10 single point of a slab in our DFT code, 3 runs (64 to 136 atoms): 14 to 282 s each on 16 vCPUs (AMD EPYC, Intel Xeon).", "r²SCAN+rVV10 relaxation of the film that starts from the table's slab in our DFT code (64 atoms): 146 s on 16 vCPUs (Intel Xeon).", "r²SCAN+rVV10 single point of the film that starts from the table's slab in our DFT code (64 atoms): 91 s on 16 vCPUs (Intel Xeon).", "HSE06 band edges of LaSF, at listed points and over the zone, in our DFT code (6 atoms): 13 s on 16 vCPUs (Intel Xeon).", "HSE06 band edges of Cu₃TaTe₄, at listed points and over the zone, in our DFT code (8 atoms): 28 s on 16 vCPUs (AMD EPYC)."]}